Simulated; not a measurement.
{"title": "Electromigration barriers: the divacancy in Ir", "crystal": {"formula": "Ir", "structure": "fcc", "space group": "Fm-3m (225)", "r²SCAN conventional cell's edges in Å, and its angles": [3.845, 3.845, 3.845, 90.0, 90.0, 90.0]}, "method": "Plane-wave PAW DFT in our DFT code, in a periodic cell of 108 sites, at the perfect crystal's lattice at 0 K, with no spin–orbit coupling or zero-point energy. The learned potential PET-MAD proposed the starting structures, and gives none of the values. Structures and vibrations are r²SCAN's, without spin, with 0.25 eV of Gaussian smearing and k-points about 0.19 Å⁻¹ apart. Energies are single points on an interpolated mesh that is three times as fine, extrapolated from 0.15 eV of smearing to none, each with a search for lower electronic and magnetic states at 0.39 Å⁻¹. PBEsol and RPBE take those structures, scaled to their own volumes of the crystal. The smooth cutoff's middle is 570 eV in r²SCAN and 360 eV in the others. Each energy is corrected to zero pressure, by r²SCAN's stress and bulk modulus. The vibrations of form 2 were run separately, in 10 minutes on an H100, and aren't among its listed runs.", "lab_check": "This method missed its lab check. The main method differed from the measured values of 12 energies of vacancies' formation and migration by 12% on average; 5 elements' activation energies of self-diffusion by 3% on average; 5 elements' diffusion coefficients at high temperatures by a factor of 6.9 on average (all too low); 7 tracers' activation energies in compounds by 27% on average (5 too high); and 4 tracers' diffusion coefficients in compounds by a factor of 110 on average (all too low). Those are in Al, Co, Cu, Mo, MoSi2, Ni2Si, Ni3Al, NiAl, TiAl and W, and we found no firm value for Ru, Rh or Ir. Only the compounds' tracers were outside our limits. Compounds were taken as exactly stoichiometric, though a slight excess of one element can move their energies by more than these misses.", "our_tests": "In r²SCAN, in five or six crystals of high symmetry, cells of over twice the size moved 24 single defects' formation energies by 2% on average (0.13 eV at most), and 10 vacancies' barriers by 2% (0.08 eV). One of those cells' 9 searches for an interstitial missed its lowest form, by 0.2 eV. Denser k-points moved such energies by under 1% on average, and prefactors by up to threefold. A second search, on another potential, repeated 20 of 20 defects' barriers, and VASP's single points differed on 13 by under 1% on average (0.04 eV at most). A search can still miss a lower form or route. ", "about": "As this defect travels it carries 2 Ir atoms the other way. A migration barrier is the highest saddle of the lowest route found on which the defect advances without end, over the lowest form that has the same atoms, which needn't lie on that route. How much it carries depends on its number too, so the activation energy adds its formation energy, with atoms taken from or given to the bulk. Rates are from classical harmonic transition-state theory, with the forms in equilibrium with each other, and are poor for barriers under about 0.15 eV. All methods use r²SCAN's vibrations of all the free atoms, in which any mode under 1.0 THz counts as that, but for a saddle's unstable one. Diffusion is that of a walk on the listed hops. A hop with no prefactor of its own takes that of r²SCAN's limiting one, and a form with no vibrations of its own takes the entropy of r²SCAN's lowest. The walk's count of parallel paths can be threefold off. The temperatures stand for a working chip, an accelerated test and the hottest step in making its wiring, at zero pressure. The current's force isn't calculated here. Lengths are in Å, volumes in Å³, charges in e and moments in μB. Bader charges are rough, and are left out where the program found their basins unstable.", "search": {"about": "The potential tried hops of near atoms into an empty site, and of two in a chain where one alone fell back. The defect had to stay within about 5 Å across, with at most three further misplaced atoms or empty sites. It sought no saddle over 7 eV. r²SCAN screened the likely hops by single points, and refined the lowest routes by climbing-image elastic bands.", "on the potential": {"forms": 4, "elastic bands": 17}, "in r²SCAN": {"single points": 5, "relaxations": 3, "elastic bands": 1}}, "formation energy of its lowest form, eV": {"r²SCAN": 3.27, "PBEsol": 3.77, "RPBE": 3.07, "spread": "0.70 eV, or 21% of their mean size"}, "binding energy of form 1 against its parts far apart (2 × Ir vacancy), in eV, positive if bound": {"r²SCAN": 0.01, "PBEsol": 0.01, "RPBE": 0.02}, "supercell": [[-11.5349, 0.0, 0.0], [0.0, 0.0, -11.5349], [0.0, -11.5349, 0.0]], "perfect crystal, in r²SCAN": {"Ir": {"mean Bader volume": 14.2}}, "forms, with energies over each method's lowest": [{"form": 1, "energy, eV": {"r²SCAN": 0.0, "PBEsol": 0.0, "RPBE": 0.0}, "in r²SCAN": {"parts": [{"part": "Ir vacancy", "neighbours": {"Ir": "12 at 2.67 to 2.69"}, "neighbours in the perfect cell": {"Ir": "12 at 2.72"}}, {"part": "Ir vacancy", "neighbours": {"Ir": "12 at 2.67 to 2.69"}, "neighbours in the perfect cell": {"Ir": "12 at 2.72"}}], "the parts' distances from each other": [4.71], "structure": {"elements, in order": "Ir106", "positions": [[-3.8271, -9.5928, -9.5929], [-1.9229, -7.7247, -9.5773], [-0.0035, -5.793, -9.612], [-1.9224, -9.5777, -7.7249], [-0.018, -7.709, -7.7089], [-0.0037, -9.612, -5.793], [-7.714, -9.6118, -9.6119], [-5.7433, -7.689, -9.5878], [-3.8335, -5.8078, -9.5845], [-1.9232, -3.8474, -9.612], [0.0008, -1.897, -9.6137], [-5.7439, -9.5883, -7.689], [-1.9468, -5.7946, -7.6896], [-0.0075, -3.8513, -7.6889], [-3.8336, -9.5847, -5.808], [-1.9471, -7.6894, -5.795], [-0.0015, -5.7754, -5.7754], [-1.9234, -9.6118, -3.8476], [-0.0076, -7.6889, -3.8515], [0.0008, -9.6137, -1.8971], [-9.636, -7.714, -9.6132], [-7.6945, -5.7761, -9.6095], [-5.7656, -3.8496, -9.6118], [-3.8374, -1.916, -9.6135], [-1.8981, 0.0272, -9.6131], [-9.6361, -9.6134, -7.7139], [-7.666, -7.6905, -7.6906], [-5.7391, -5.7939, -7.6887], [-3.8458, -3.8703, -7.6888], [-1.9218, -1.92, -7.6905], [-0.0115, 0.0398, -7.7175], [-7.6945, -9.6095, -5.7761], [-5.7391, -7.6885, -5.7944], [-3.8434, -5.7922, -5.7925], [-1.9249, -3.8478, -5.7665], [0.0004, -1.9143, -5.7728], [-5.7656, -9.6115, -3.8498], [-3.8458, -7.6886, -3.8706], [-1.925, -5.7665, -3.8479], [-0.0014, -3.8465, -3.8466], [-3.8375, -9.6133, -1.9161], [-1.9218, -7.6906, -1.9199], [0.0005, -5.7727, -1.9145], [-1.8982, -9.6129, 0.0272], [-0.0115, -7.7171, 0.0397], [-9.6136, -3.8434, -9.6138], [-7.6983, -1.9167, -9.6146], [-5.7674, 0.0021, -9.6119], [-9.6127, -5.7697, -7.6906], [-7.6817, -3.8508, -7.6879], [-5.7664, -1.9239, -7.6888], [-3.8415, 0.0256, -7.6905], [-9.6126, -7.6906, -5.7697], [-7.6885, -5.7706, -5.7707], [-5.7669, -3.8474, -5.769], [-3.8432, -1.9209, -5.7698], [-1.9226, 0.004, -5.7714], [-9.6137, -9.6136, -3.8436], [-7.6817, -7.688, -3.8508], [-5.7667, -5.7691, -3.8476], [-3.8474, -3.8525, -3.8526], [-1.9226, -1.9231, -3.8443], [-0.0019, 0.0022, -3.8466], [-7.6982, -9.6144, -1.9167], [-5.7664, -7.6887, -1.9239], [-3.8433, -5.7696, -1.9209], [-1.9225, -3.8443, -1.9232], [0.0022, -1.9149, -1.9149], [-5.7674, -9.6118, 0.0023], [-3.8414, -7.6903, 0.0257], [-1.9224, -5.7713, 0.004], [-0.0019, -3.8466, 0.0022], [-9.6408, 0.0264, -9.6138], [-9.6143, -1.9178, -7.6907], [-7.6856, 0.0087, -7.6931], [-9.6097, -3.8428, -5.7639], [-7.6929, -1.9207, -5.7676], [-5.7667, 0.0006, -5.7683], [-9.6097, -5.764, -3.8427], [-7.6877, -3.8474, -3.8475], [-5.7696, -1.9224, -3.8438], [-3.8456, 0.0053, -3.8532], [-9.6143, -7.6908, -1.9178], [-7.6929, -5.7677, -1.9207], [-5.7695, -3.8438, -1.9224], [-3.8436, -1.921, -1.9209], [-1.9201, -0.0009, -1.9198], [-9.6407, -9.6138, 0.0265], [-7.6854, -7.693, 0.0089], [-5.7666, -5.7683, 0.0006], [-3.8455, -3.8532, 0.0053], [-1.9201, -1.9196, -0.0011], [-0.0016, 0.0247, 0.0247], [-9.6134, 0.0009, -5.768], [-9.6104, -1.9235, -3.845], [-7.6871, 0.0002, -3.8468], [-9.6104, -3.8449, -1.9236], [-7.6924, -1.92, -1.9201], [-5.7702, -0.0035, -1.9248], [-9.6134, -5.768, 0.0009], [-7.6871, -3.8469, 0.0001], [-5.7703, -1.9246, -0.0037], [-3.8435, 0.0081, 0.0081], [-9.6133, 0.0016, -1.9199], [-9.6132, -1.92, 0.0014], [-7.6915, 0.0035, 0.0033]]}}}, {"form": 2, "energy, eV": {"r²SCAN": 0.02, "PBEsol": 0.03, "RPBE": 0.02}, "in r²SCAN": {"parts": ["Ir vacancy", "Ir vacancy"], "the parts' distances from each other": [5.44], "its vibrations' entropy over form 1's, with thermal expansion, in k": 0.4, "its share of these defects at 300 °C": 0.35}}, {"form": 3, "energy, eV": {"r²SCAN": 0.33, "PBEsol": 0.28, "RPBE": 0.26}, "in r²SCAN": {"parts": ["Ir vacancy", "Ir vacancy"], "the parts' distances from each other": [2.72]}}], "hops, with energies likewise": [{"hop": 1, "from form": 3, "to form": 3, "moves": ["Ir goes 2.68 Å along about ⟨10-1⟩, from Ir's site to Ir's site"], "saddle, eV": {"r²SCAN": 1.6, "PBEsol": 1.66, "RPBE": 1.51}, "r²SCAN Vineyard prefactor from form 1, THz": 25.0}], "directions": {"in any direction": {"the hops in one period of r²SCAN's route, each in some orientation and sense": [1, 1], "limiting hop": {"r²SCAN": 1, "PBEsol": 1, "RPBE": 1}, "migration barrier, eV": {"r²SCAN": 1.6, "PBEsol": 1.66, "RPBE": 1.51, "spread": "0.15 eV, or 10% of their mean size"}, "form 1 isn't on this route, whose barrier from its own lowest form is, in eV": {"r²SCAN": 1.27, "PBEsol": 1.38, "RPBE": 1.25}, "activation energy, with its formation, eV": {"r²SCAN": 4.87, "PBEsol": 5.43, "RPBE": 4.58, "spread": "0.85 eV, or 17% of their mean size"}, "r²SCAN migration volume": 0.6, "rates": {"r²SCAN unstable mode, i THz": 0.7, "r²SCAN Vineyard prefactor from form 1, in the fixed cell, THz": 25.0, "prefactor with thermal expansion, as used, THz": 35.0, "log10 of the passages over one such saddle each way, per second, over the number of defects in the lowest form": {"100 °C": {"r²SCAN": -8.1, "PBEsol": -8.9, "RPBE": -6.8, "spread": 2.1}, "300 °C": {"r²SCAN": -0.5, "PBEsol": -1.1, "RPBE": 0.3, "spread": 1.4}, "400 °C": {"r²SCAN": 1.6, "PBEsol": 1.1, "RPBE": 2.3, "spread": 1.2}}}, "log10 of the defect's own diffusion coefficient at 300 °C, in cm²/s": {"r²SCAN": -16.6, "PBEsol": -17.1, "RPBE": -15.8}, "limiting saddle, in r²SCAN": {"moving atoms": [{"element": "Ir", "off the straight line": 0.71, "neighbours": {"Ir": "1 at 2.43, 2 at 2.57, 1 at 2.63, 2 at 2.94"}, "Bader charge": 0.1, "Bader volume": 18.8}], "structure": {"elements, in order": "Ir106", "positions": [[-3.8648, -9.6303, -9.6162], [-0.0057, -5.7978, -9.6127], [-1.4353, -9.1345, -8.9371], [0.0335, -7.6655, -7.6705], [-0.0076, -9.6165, -5.7866], [-7.707, -9.6151, -9.6094], [-5.7386, -7.6936, -9.6113], [-3.8129, -5.7938, -9.6156], [-1.9161, -3.8711, -9.6094], [0.0054, -1.9026, -9.6113], [-5.7404, -9.6195, -7.6827], [-3.7287, -7.7446, -7.734], [-1.9167, -5.796, -7.7011], [0.0073, -3.8425, -7.6839], [-3.8158, -9.6252, -5.7818], [-1.9175, -7.7067, -5.7865], [0.0158, -5.7672, -5.761], [-1.917, -9.6161, -3.859], [0.007, -7.692, -3.837], [0.0026, -9.6179, -1.8885], [-9.6337, -7.7047, -9.6127], [-7.6917, -5.7831, -9.6077], [-5.7692, -3.8568, -9.6097], [-3.8384, -1.9257, -9.6124], [-1.9313, -0.0289, -9.6162], [-9.6319, -9.6158, -7.7011], [-7.6784, -7.6917, -7.6839], [-5.739, -5.786, -7.6928], [-3.8383, -3.857, -7.6866], [-1.9205, -1.9045, -7.6828], [-0.0455, 0.1074, -7.734], [-7.6944, -9.615, -5.7736], [-5.7419, -7.7003, -5.7774], [-3.8377, -5.7813, -5.7732], [-1.9159, -3.8585, -5.7736], [-0.0013, -1.906, -5.7775], [-5.7676, -9.6174, -3.8453], [-3.8384, -7.6953, -3.8479], [-1.9153, -5.7858, -3.8503], [0.0095, -3.8391, -3.832], [-3.8296, -9.6184, -1.9072], [-1.9189, -7.6965, -1.8885], [0.0014, -5.7797, -1.9019], [-1.9042, -9.6032, 0.0512], [-0.014, -7.7131, 0.062], [-9.6191, -3.8559, -9.6077], [-7.6927, -1.9333, -9.6097], [-5.7616, -0.0025, -9.6124], [-9.6048, -5.7689, -7.6805], [-7.674, -3.8381, -7.684], [-5.7598, -1.9239, -7.6865], [-3.8369, -0.001, -7.6726], [-9.6031, -7.6832, -5.761], [-7.6797, -5.7675, -5.7613], [-5.7625, -3.8539, -5.7643], [-3.8415, -1.9259, -5.7628], [-1.9261, 0.0201, -5.7819], [-9.6217, -9.6144, -3.8503], [-7.675, -7.6895, -3.832], [-5.7617, -5.7726, -3.8455], [-3.8469, -3.8518, -3.8432], [-1.9183, -1.9316, -3.8453], [0.0037, -0.0025, -3.8479], [-7.6923, -9.6177, -1.9292], [-5.7567, -7.6939, -1.9146], [-3.8399, -5.7728, -1.9168], [-1.9186, -3.8564, -1.9292], [0.0051, -1.9208, -1.9146], [-5.7615, -9.6208, 0.0014], [-3.8299, -7.6821, 0.0139], [-1.9215, -5.7936, 0.0304], [0.0035, -3.8535, 0.004], [-9.6297, 0.023, -9.6156], [-9.6219, -1.9031, -7.6928], [-7.6929, -0.0024, -7.6866], [-9.6034, -3.8438, -5.7613], [-7.6898, -1.9266, -5.7643], [-5.7618, -0.0057, -5.7628], [-9.6028, -5.7669, -3.8375], [-7.685, -3.849, -3.8432], [-5.7618, -1.926, -3.8458], [-3.8419, -0.006, -3.8462], [-9.6156, -7.6976, -1.9019], [-7.6865, -5.7695, -1.9192], [-5.7614, -3.8538, -1.9179], [-3.8449, -1.9362, -1.9281], [-1.9194, 0.0063, -1.9072], [-9.6295, -9.6206, 0.0304], [-7.6895, -7.6955, 0.004], [-5.7599, -5.7717, 0.0027], [-3.8411, -3.8582, 0.0009], [-1.9217, -1.9256, 0.0014], [0.017, 0.0059, 0.0139], [-9.6172, -0.0019, -5.7732], [-9.6085, -1.9258, -3.8455], [-7.6877, -0.011, -3.8432], [-9.6054, -3.8506, -1.9193], [-7.6897, -1.9256, -1.9179], [-5.7721, -0.0089, -1.9281], [-9.6104, -5.7745, 0.0036], [-7.6834, -3.8475, -0.0019], [-5.7707, -1.9348, -0.0026], [-3.8591, -0.0232, -0.0162], [-9.6087, -0.004, -1.9168], [-9.6076, -1.924, 0.0027], [-7.6941, -0.0053, 0.0009]]}}}}, "for reference, copper's vacancy, calculated alike": {"migration barrier, eV": {"r²SCAN": 0.81, "PBEsol": 0.82, "RPBE": 0.69}, "activation energy, with its formation, eV": {"r²SCAN": 1.96, "PBEsol": 2.07, "RPBE": 1.68}}, "run_times": ["r²SCAN relaxation of the crystal, and its stresses in each functional, in our DFT code (1 atoms): 17 s on 16 vCPUs (AMD EPYC).", "r²SCAN relaxation in our DFT code (108 atoms): 24 s on 16 vCPUs (AMD EPYC).", "r²SCAN single point, with a search for lower electronic states, in our DFT code, 5 runs (106 to 108 atoms): 21 to 28 s each on one H200.", "PBEsol single point, with a search for lower electronic states, in our DFT code, 5 runs (106 to 108 atoms): 15 to 18 s each on one H200.", "RPBE single point, with a search for lower electronic states, in our DFT code, 5 runs (106 to 108 atoms): 15 to 20 s each on one H200.", "r²SCAN vibrations in our DFT code, 4 runs (106 to 108 atoms): 17 to 1,538 s each on one H200.", "search for forms and paths on a learned potential (106 atoms): 251 s on 16 vCPUs (AMD EPYC).", "r²SCAN single points on proposed structures in our DFT code (106 atoms): 419 s on 16 vCPUs (AMD EPYC).", "r²SCAN relaxation in our DFT code, 3 runs (106 atoms): 11 to 14 s each on one H200.", "r²SCAN climbing-image elastic band in our DFT code (106 atoms): 64 s on one H200."]}